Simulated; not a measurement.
{"material": "amorphous Si₆₄Al₃₆ oxynitride with 35% N", "family": "silicate, aluminate and oxynitride glasses", "design": {"Al": 36, "Mg": 0, "Sr": 0, "La": 0, "Y": 0, "Sc": 0, "Ta": 0, "Ti": 0, "nitrogen": 35}, "nominal_atomic_percent": {"Si": 25.11, "Al": 14.12, "O": 39.5, "N": 21.27}, "method": "One small cell of this glass, which a learned potential quenched from the melt. r²SCAN in the DFT code relaxed the atoms without spin, in a cell whose volume the potential had set, and HSE06 was run on the result. A gap lies between a cell's highest filled and lowest empty levels at Γ, so tail and defect states count. The formation energy is from the elements' crystals and O₂ and N₂ molecules, with no correction. The quench is many orders of magnitude faster than any real melt's, and the glass has no hydrogen or pores, so a deposited film may be denser or lighter. This composition may crystallise, unmix or lose nitrogen when it is really melted.", "check_against_measurements": "None of these values has been checked against measurements.", "atoms_in_the_cell": {"Al": 12, "N": 16, "O": 32, "Si": 19}, "shows_crystalline_order": false, "formation_energy_ev_per_atom": -2.265, "r2scan_gap_ev": 4.076, "hse06_gap_ev": 5.035, "relaxation": {"converged": true, "steps": 9, "energy_change_ev": -0.154, "largest_force_left_ev_per_angstrom": 0.02}, "structure_from_the_learned_potential": {"cubic_cell_side_angstrom": 9.864, "positions_angstrom": {"Al": [[9.751, 2.28, 6.092], [9.837, 3.393, 9.031], [5.326, 1.509, 0.519], [9.579, 9.379, 4.938], [6.235, 2.892, 2.926], [2.659, 3.157, 5.573], [0.678, 0.252, 7.825], [3.736, 9.091, 8.763], [3.097, 5.142, 3.234], [3.139, 6.644, 9.807], [5.28, 5.169, 4.969], [2.953, 3.78, 0.792]], "N": [[3.896, 8.715, 5.386], [7.897, 9.137, 1.292], [5.244, 9.562, 0.184], [7.239, 7.141, 8.18], [8.789, 7.138, 2.964], [3.98, 0.609, 7.518], [6.288, 6.944, 1.492], [1.919, 0.871, 9.091], [2.314, 0.867, 1.947], [3.36, 1.568, 4.703], [1.097, 8.189, 4.624], [1.891, 8.493, 7.475], [1.275, 3.276, 0.388], [8.385, 4.468, 8.859], [5.784, 5.087, 9.193], [3.722, 5.45, 1.182]], "O": [[0.858, 8.249, 1.947], [7.483, 1.879, 2.378], [3.554, 8.564, 2.746], [6.023, 3.37, 4.629], [9.188, 0.222, 3.442], [4.268, 6.422, 3.89], [9.181, 6.847, 0.251], [6.409, 3.229, 7.224], [6.622, 2.457, 9.711], [9.067, 9.223, 8.248], [9.56, 6.712, 7.559], [0.507, 0.601, 6.053], [9.65, 1.132, 0.988], [1.813, 5.997, 8.905], [2.185, 6.41, 6.23], [1.515, 5.878, 3.115], [5.816, 0.981, 5.666], [0.965, 3.351, 5.345], [2.872, 3.064, 7.328], [4.408, 7.289, 8.632], [6.114, 8.293, 3.69], [2.769, 8.342, 0.335], [8.295, 8.496, 5.791], [6.755, 5.774, 4.173], [8.146, 2.158, 5.526], [9.732, 2.14, 7.868], [4.903, 1.768, 2.34], [5.375, 5.849, 6.56], [2.955, 3.364, 2.561], [6.007, 4.302, 1.985], [3.639, 4.386, 4.795], [3.918, 2.49, 9.715]], "Si": [[1.307, 1.586, 0.679], [2.33, 8.057, 5.812], [8.504, 6.132, 8.831], [5.669, 6.361, 8.016], [4.512, 8.028, 3.947], [2.388, 9.038, 1.768], [4.229, 0.542, 5.819], [6.616, 2.391, 5.84], [5.477, 5.444, 1.01], [1.401, 6.838, 7.609], [6.786, 3.724, 8.749], [9.077, 7.897, 1.456], [6.346, 8.56, 0.882], [0.603, 7.128, 3.439], [3.35, 1.804, 3.026], [7.052, 6.971, 3.197], [8.519, 0.726, 2.096], [8.379, 8.128, 7.324], [3.135, 1.843, 8.322]]}}, "structure_relaxed_by_dft": {"cubic_cell_side_angstrom": 9.864, "positions_angstrom": {"Al": [[9.773, 2.303, 6.087], [9.846, 3.391, 9.049], [5.349, 1.502, 0.515], [9.574, 9.421, 4.939], [6.248, 2.873, 2.925], [2.649, 3.175, 5.594], [0.672, 0.292, 7.821], [3.507, 9.137, 8.695], [3.084, 5.138, 3.268], [3.133, 6.636, 9.8], [5.295, 5.151, 4.98], [2.963, 3.777, 0.793]], "N": [[3.888, 8.715, 5.374], [7.914, 9.111, 1.287], [5.218, 9.561, 0.208], [7.226, 7.169, 8.186], [8.775, 7.118, 2.992], [3.981, 0.628, 7.486], [6.306, 6.934, 1.491], [1.973, 0.849, 9.088], [2.312, 0.855, 1.95], [3.353, 1.586, 4.718], [1.061, 8.171, 4.674], [1.884, 8.517, 7.48], [1.288, 3.254, 0.395], [8.396, 4.468, 8.825], [5.797, 5.086, 9.179], [3.734, 5.447, 1.172]], "O": [[0.843, 8.214, 1.969], [7.481, 1.853, 2.337], [3.527, 8.518, 2.745], [6.045, 3.356, 4.626], [9.227, 0.246, 3.415], [4.281, 6.41, 3.88], [9.17, 6.802, 0.275], [6.42, 3.205, 7.205], [6.636, 2.451, 9.684], [9.073, 9.26, 8.267], [9.558, 6.748, 7.574], [0.534, 0.626, 6.052], [9.654, 1.132, 0.942], [1.797, 5.99, 8.9], [2.19, 6.427, 6.252], [1.501, 5.869, 3.154], [5.836, 0.964, 5.646], [0.969, 3.399, 5.357], [2.871, 3.094, 7.346], [4.378, 7.294, 8.628], [6.102, 8.288, 3.688], [2.708, 8.325, 0.332], [8.297, 8.535, 5.81], [6.769, 5.768, 4.184], [8.17, 2.131, 5.513], [9.776, 2.151, 7.874], [4.902, 1.757, 2.338], [5.38, 5.874, 6.558], [2.96, 3.364, 2.567], [6.007, 4.277, 1.968], [3.65, 4.384, 4.808], [3.94, 2.498, 9.714]], "Si": [[1.33, 1.572, 0.673], [2.33, 8.061, 5.822], [8.494, 6.139, 8.818], [5.649, 6.378, 8.022], [4.508, 8.01, 3.944], [2.371, 9.023, 1.779], [4.246, 0.547, 5.801], [6.644, 2.368, 5.822], [5.492, 5.433, 1.005], [1.401, 6.854, 7.616], [6.79, 3.718, 8.719], [9.071, 7.858, 1.481], [6.343, 8.564, 0.867], [0.583, 7.109, 3.49], [3.354, 1.805, 3.037], [7.042, 6.964, 3.205], [8.539, 0.714, 2.065], [8.377, 8.175, 7.341], [3.171, 1.865, 8.31]]}}, "run_times": ["a learned potential's quench at 7 K/ps in LAMMPS, 4 melts to a run, 4 runs (400 to 403 atoms): 3,383 to 5,496 s each on 4 vCPUs (AMD EPYC).", "a learned potential's quench of 6 small cells in LAMMPS (79 atoms): 318 s on 4 vCPUs (AMD EPYC).", "r²SCAN relaxation, 6 runs (79 atoms): 12 to 30 s each on 16 vCPUs (AMD EPYC, Intel Xeon).", "r²SCAN single point, 6 runs (79 atoms): 5 to 12 s each on 16 vCPUs (AMD EPYC, Intel Xeon).", "HSE06 single point, 6 runs (79 atoms): 12 to 18 s each on 16 vCPUs (AMD EPYC, Intel Xeon)."]}